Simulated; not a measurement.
{"material": "Cmcm BaPdS₂(110) on R-3m RbSmO₂(0001)", "family": "junctions of semiconductors and insulators", "design": {"substrate": "RbSmO2", "film": "BaPdS2", "fit": 1}, "method": "One abrupt interface between two stoichiometric slabs in vacuum, at 0 K, with the film strained to the substrate. Indices are on the axes of each space group's standard setting. Each crystal was relaxed beforehand in r²SCAN+rVV10 in VASP. The learned potential PET-MAD ranked its faces and endings, and with D3 chose the arrangement, and but for magnetic metals and some other magnets set the film's thinning and inner displacements and each slab's far face, which DFT holds as they are. r²SCAN+rVV10 in our DFT code (PAW, 480 eV, dipole correction) relaxed up to 6 Å on each side of the interface, and the same atoms of each slab alone, for up to three pairs of endings. The values are those of the pair with the highest work of separation less the cost of its two cuts, which is the potential's less what the bare slabs gain in DFT. Band edges are those of the unstrained bulk crystals in HSE06, plus any spin–orbit shift from r²SCAN in VASP, lined up by the atoms' potentials in each slab's middle, and followed to the interface along any field there.", "check_against_measurements": {"summary": "The valence offsets were compared with published measurements on 103 pairs, whatever face was measured, and the conduction offsets on 40, many of them derived from measured gaps. They were 0.91 and 0.93 eV off (root mean square). Half of the valence offsets were within 0.38 eV, but 19 missed by over 1 eV, and the worst by 3.9 eV. Sorted afterwards, those with a face that is said to be made neutral by a partly filled plane, or with a warning of a field, did no better than predicting no change, and those with a gap of over 6 eV were about 1.2 eV off. The work and the dipole are unchecked. About a fifth of the library was added after this comparison: most of its magnets, ordered alloys and semimetals, every crystal of over 24 atoms, and those with Pr, Nd or a noble gas.", "properties": {"valence offset": {"bar": "missed, with a mean error in a change of 0.92 eV, against a bar of 0.35 and 1.76 for predicting no change", "least_change_taken_as_resolved": "0.95 eV"}, "conduction offset": {"bar": "missed, with a mean error in a change of 0.70 eV, against a bar of 0.35 and 1.42 for predicting no change", "least_change_taken_as_resolved": "0.95 eV"}}}, "known_limit": "Where our DFT code holds a lanthanide's 4f shell in the core, it uses pslibrary's PAW files with an added f projector. That projector was set by agreement with VASP, so a repeat in VASP isn't wholly independent.", "warnings": ["The 4f electrons of Sm are held in the core, as for a trivalent atom, by pslibrary's PAW files with an added f projector that was set by agreement with VASP.", "Nothing tests how far the two crystals would react in time, or whether this interface could be grown. Other faces, endings or oxygen contents can give very different values."], "caution": "Some of these results are doubtful; see the notes after them.", "substrate": {"formula": "RbSmO2", "space_group": "R-3m", "lattice_lengths_A": [3.572, 3.572, 19.51], "face": "(0001)", "cells_in_the_ending": 2, "outer_planes_before_relaxing": "Rb, O₂ at 2.1 Å", "on_the_relaxed_bare_face": "each element's outermost atom lies at a depth of 0.0 Å for Rb, 1.7 Å for O and 2.9 Å for Sm", "hse06_gap_eV": 4.88, "r2scan_rvv10_gap_without_spin_orbit_coupling_eV": 3.89, "spin_orbit_coupling_included": true, "bare_ionisation_energy_eV": 2.38, "bare_electron_affinity_eV": -2.51}, "film": {"formula": "BaPdS2", "space_group": "Cmcm", "lattice_lengths_A": [6.777, 10.667, 5.605], "face": "(110)", "cells_in_the_ending": 1, "outer_planes_before_relaxing": "BaS, S at 1.2 Å, Pd₂ at 2.0 Å, S at 2.8 Å", "on_the_relaxed_bare_face": "each element's outermost atom lies at a depth of 0.0 Å for S, 0.2 Å for Ba and 1.9 Å for Pd", "note": "The lattice lengths are the unstrained crystal's, and the bare levels the strained film's.", "hse06_gap_eV": 1.2, "r2scan_rvv10_gap_without_spin_orbit_coupling_eV": 0.33, "spin_orbit_coupling_included": true, "bare_ionisation_energy_eV": 3.94, "bare_electron_affinity_eV": 2.73}, "fit": "2 cells of BaPdS₂(110) on 6 of RbSmO₂(0001), with [1-10] along [1-100], in 66.3 Å² and 136 atoms; the film is strained by −2.1% and −4.4% in the plane and +2.4% along its normal", "values": {"valence_offset_eV": -0.23, "conduction_offset_eV": -3.91, "work_of_separation_J_per_m2": 0.31, "shortest_distance_across_A": 3.1, "interface_dipole_eV": 1.33, "alignment": "staggered (type II), with the lower conduction edge in BaPdS₂ and the higher valence edge in RbSmO₂"}, "standard_errors": {}, "definitions": {"valence_offset_eV": "The film's valence edge less the substrate's.", "conduction_offset_eV": "The film's conduction edge less the substrate's.", "work_of_separation_J_per_m2": "The energy to part the interface into two relaxed slabs, with the film still strained.", "shortest_distance_across_A": "The shortest distance between an atom of the substrate and one of the film.", "interface_dipole_eV": "How far joining raises the film's levels against the substrate's, from where a common vacuum level puts them."}, "search": ["the learned potential PET-MAD, with D3's dispersion, relaxed 32 placings, and has a work of separation of 0.40 J/m² for this one", "RbSmO₂(0001) is made neutral by a partly filled outer plane, and ends, before relaxing and in 2 cells of its face, in Rb, O₂ at 2.1 Å", "BaPdS₂ ends, before relaxing and in one cell of its face, in BaS, S at 1.2 Å, Pd₂ at 2.0 Å, S at 2.8 Å", "the potential has no spin, and was given Y in place of Sm"], "other_endings": [], "bonding": "shortest distance across 3.10 Å (S–Rb, the film's atom first); contacts within 1.17 times their covalent radii and 0.7 Å of both atoms' shortest: S–Rb 6.0 per nm² at 3.10–3.67 Å", "structure": {"cell_A": [[-5.358, -3.093, 0.0], [5.358, -9.28, 0.0], [0.0, 0.0, 56.0]], "symbols": "Rb O O Sm Sm O O Rb Rb O O Sm Sm O O Rb Rb O O Sm Sm O O Rb Rb O O Sm Sm O O Rb Rb O O Sm Sm O O Rb Rb O O Sm Sm O O Rb Rb O O Sm Sm O O Rb Rb O O Sm Sm O O Rb Rb O O Sm Sm O O Rb Ba S S Pd Pd S S Ba Ba S S Pd Pd S S Ba Ba S S Pd Pd S S Ba Ba S S Pd Pd S S Ba Ba S S Pd Pd S S Ba Ba S S Pd Pd S S Ba Ba S S Pd Pd S S Ba Ba S S Pd Pd S S Ba", "substrate_atoms": 72, "positions_from_the_learned_potential_A": [[-0.13, -6.27, 6.5], [-1.74, -7.19, 8.43], [1.71, -7.26, 8.31], [1.8, -5.15, 9.38], [-0.02, -8.26, 9.52], [0.02, -6.17, 10.61], [3.53, -6.21, 10.56], [1.79, -7.22, 12.64], [-1.79, -7.22, 12.64], [0.0, -8.25, 14.72], [1.79, -5.16, 14.72], [3.57, -6.19, 15.89], [0.0, -6.19, 15.89], [1.79, -7.22, 17.07], [-1.79, -7.22, 17.07], [1.79, -5.16, 19.15], [0.0, -8.25, 19.15], [-0.02, -6.19, 21.12], [-1.78, -9.27, 21.15], [-1.82, -7.23, 22.36], [1.8, -7.21, 22.22], [1.75, -5.18, 23.34], [0.04, -8.22, 23.36], [0.11, -6.22, 25.21], [-1.92, -3.17, 6.5], [-3.53, -4.1, 8.43], [-0.08, -4.17, 8.31], [0.01, -2.06, 9.38], [-1.81, -5.17, 9.52], [-1.76, -3.08, 10.61], [1.74, -3.12, 10.56], [0.0, -4.12, 12.64], [-3.57, -4.12, 12.64], [-1.79, -5.16, 14.72], [0.0, -2.06, 14.72], [1.79, -3.09, 15.89], [-1.79, -3.09, 15.89], [-0.0, -4.12, 17.07], [-3.57, -4.12, 17.07], [0.0, -2.06, 19.15], [-1.79, -5.16, 19.15], [-1.81, -3.11, 21.14], [-3.56, -6.17, 21.18], [-3.6, -4.14, 22.38], [-0.0, -4.11, 22.29], [-0.06, -2.09, 23.35], [-1.74, -5.14, 23.42], [-1.89, -3.15, 25.45], [1.66, -9.36, 6.5], [0.04, -10.29, 8.43], [3.5, -10.35, 8.31], [3.58, -8.24, 9.38], [1.77, -11.35, 9.52], [1.81, -9.27, 10.61], [5.32, -9.3, 10.56], [3.57, -10.31, 12.64], [0.0, -10.31, 12.64], [1.79, -11.34, 14.72], [3.57, -8.25, 14.72], [5.36, -9.28, 15.89], [1.79, -9.28, 15.89], [3.57, -10.31, 17.07], [-0.0, -10.31, 17.07], [3.57, -8.25, 19.15], [1.79, -11.34, 19.15], [1.78, -9.29, 21.12], [-5.34, -3.09, 21.18], [-0.03, -10.33, 22.36], [-1.77, -1.04, 22.29], [3.54, -8.26, 23.34], [1.82, -11.31, 23.43], [1.82, -9.14, 25.2], [-0.37, -8.44, 49.33], [2.3, -6.9, 49.5], [-0.72, -5.55, 48.36], [1.5, -5.81, 47.57], [0.18, -3.5, 47.57], [-1.67, -9.19, 46.71], [0.76, -4.7, 45.59], [-1.89, -6.23, 45.44], [2.51, -6.79, 43.74], [-0.14, -8.31, 43.63], [-3.06, -6.92, 42.47], [-0.85, -7.17, 41.68], [-2.19, -4.85, 41.68], [1.36, -7.42, 40.89], [-1.56, -6.04, 39.74], [1.15, -4.47, 39.62], [0.23, -8.1, 37.89], [2.94, -6.53, 37.77], [0.02, -5.14, 36.62], [2.23, -5.39, 35.83], [0.89, -3.07, 35.82], [-0.92, -8.74, 35.03], [1.53, -4.26, 33.88], [-1.13, -5.78, 33.76], [3.26, -6.35, 32.07], [0.62, -7.87, 31.81], [-2.31, -6.48, 30.82], [-0.16, -6.77, 29.85], [-1.45, -4.42, 29.99], [2.04, -7.05, 28.98], [-1.02, -5.55, 28.01], [1.75, -4.13, 28.21], [-3.04, -3.8, 49.33], [-0.38, -2.26, 49.5], [1.95, -10.19, 48.36], [-1.17, -1.17, 47.57], [2.86, -8.14, 47.57], [-4.35, -4.55, 46.71], [3.44, -9.34, 45.59], [0.79, -10.87, 45.44], [-0.17, -2.15, 43.74], [-2.82, -3.67, 43.63], [-0.38, -11.56, 42.47], [-3.53, -2.53, 41.68], [0.49, -9.49, 41.68], [-1.32, -2.78, 40.89], [1.12, -10.68, 39.74], [3.83, -9.11, 39.62], [-2.45, -3.46, 37.89], [0.26, -1.89, 37.77], [2.7, -9.78, 36.62], [-0.45, -0.75, 35.83], [3.57, -7.71, 35.82], [-3.6, -4.1, 35.03], [4.2, -8.9, 33.88], [1.55, -10.42, 33.76], [0.6, -1.7, 32.11], [-2.04, -3.22, 31.97], [0.36, -11.11, 30.82], [-2.78, -2.13, 29.99], [1.19, -9.11, 29.85], [-0.55, -2.36, 29.18], [1.81, -10.46, 28.01], [4.43, -8.77, 28.21]], "relaxed_positions_A": [[-0.13, -6.27, 6.5], [-1.74, -7.19, 8.43], [1.71, -7.26, 8.31], [1.8, -5.15, 9.38], [-0.02, -8.26, 9.52], [0.02, -6.17, 10.61], [3.53, -6.21, 10.56], [1.79, -7.22, 12.64], [-1.79, -7.22, 12.64], [0.0, -8.25, 14.72], [1.79, -5.16, 14.72], [3.57, -6.19, 15.89], [0.0, -6.19, 15.89], [1.79, -7.22, 17.07], [-1.79, -7.22, 17.07], [1.79, -5.16, 19.15], [0.0, -8.25, 19.15], [-0.05, -6.2, 21.16], [-1.77, -9.27, 21.19], [-1.83, -7.24, 22.44], [1.78, -7.22, 22.26], [1.73, -5.21, 23.46], [0.04, -8.22, 23.51], [0.12, -6.24, 25.29], [-1.92, -3.17, 6.5], [-3.53, -4.1, 8.43], [-0.08, -4.17, 8.31], [0.01, -2.06, 9.38], [-1.81, -5.17, 9.52], [-1.76, -3.08, 10.61], [1.74, -3.12, 10.56], [0.0, -4.12, 12.64], [-3.57, -4.12, 12.64], [-1.79, -5.16, 14.72], [0.0, -2.06, 14.72], [1.79, -3.09, 15.89], [-1.79, -3.09, 15.89], [0.0, -4.12, 17.07], [-3.57, -4.12, 17.07], [0.0, -2.06, 19.15], [-1.79, -5.16, 19.15], [-1.84, -3.12, 21.2], [-3.57, -6.16, 21.24], [-3.61, -4.15, 22.49], [-0.02, -4.12, 22.34], [-0.09, -2.11, 23.52], [-1.74, -5.14, 23.59], [-1.79, -3.09, 25.5], [1.66, -9.36, 6.5], [0.04, -10.29, 8.43], [3.5, -10.35, 8.31], [3.58, -8.24, 9.38], [1.77, -11.35, 9.52], [1.81, -9.27, 10.61], [5.32, -9.3, 10.56], [3.57, -10.31, 12.64], [0.0, -10.31, 12.64], [1.79, -11.34, 14.72], [3.57, -8.25, 14.72], [5.36, -9.28, 15.89], [1.79, -9.28, 15.89], [3.57, -10.31, 17.07], [0.0, -10.31, 17.07], [3.57, -8.25, 19.15], [1.79, -11.34, 19.15], [1.75, -9.32, 21.16], [-5.34, -3.1, 21.24], [-0.04, -10.34, 22.44], [-1.8, -1.05, 22.34], [3.5, -8.27, 23.46], [1.82, -11.31, 23.59], [1.8, -9.15, 25.29], [-0.37, -8.45, 49.4], [2.29, -6.91, 49.57], [-0.73, -5.56, 48.44], [1.5, -5.82, 47.64], [0.17, -3.51, 47.65], [-1.68, -9.2, 46.78], [0.75, -4.71, 45.66], [-1.89, -6.24, 45.52], [2.5, -6.8, 43.82], [-0.15, -8.32, 43.7], [-3.07, -6.93, 42.54], [-0.86, -7.19, 41.75], [-2.2, -4.86, 41.75], [1.35, -7.44, 40.96], [-1.56, -6.05, 39.81], [1.14, -4.48, 39.69], [0.22, -8.11, 37.96], [2.93, -6.54, 37.84], [0.01, -5.15, 36.69], [2.22, -5.41, 35.9], [0.88, -3.08, 35.9], [-0.93, -8.75, 35.11], [1.52, -4.27, 33.95], [-1.14, -5.79, 33.83], [3.27, -6.35, 32.09], [0.63, -7.87, 31.88], [-2.26, -6.46, 30.88], [-0.12, -6.75, 29.93], [-1.42, -4.39, 30.09], [2.09, -7.03, 29.04], [-0.95, -5.5, 28.12], [1.81, -4.07, 28.24], [-3.05, -3.81, 49.4], [-0.39, -2.27, 49.57], [1.95, -10.2, 48.44], [-1.18, -1.18, 47.64], [2.85, -8.15, 47.65], [-4.36, -4.56, 46.78], [3.43, -9.35, 45.66], [0.78, -10.88, 45.52], [-0.18, -2.16, 43.82], [-2.83, -3.68, 43.7], [-0.39, -11.57, 42.54], [-3.54, -2.55, 41.75], [0.48, -9.5, 41.75], [-1.33, -2.8, 40.96], [1.12, -10.69, 39.81], [3.82, -9.12, 39.69], [-2.46, -3.47, 37.96], [0.25, -1.9, 37.84], [2.69, -9.79, 36.69], [-0.46, -0.77, 35.9], [3.56, -7.72, 35.9], [-3.61, -4.11, 35.11], [4.2, -8.91, 33.95], [1.54, -10.43, 33.83], [0.61, -1.7, 32.16], [-2.03, -3.22, 32.06], [0.4, -11.08, 30.88], [-2.74, -2.1, 30.09], [1.23, -9.08, 29.93], [-0.5, -2.34, 29.26], [1.89, -10.42, 28.12], [4.51, -8.75, 28.24]], "largest_force_eV_per_A": 0.037}, "notes_on_the_results": {"warnings": ["Alone, the slab of RbSmO₂ has states deep in its gap, as a face that isn't fully reconstructed does. Its bare levels, the dipole and the work may therefore be far from a real surface's, and so may the line-up where the crystals hardly bond."]}, "run_times": ["structure search with the learned potential PET-MAD and D3 (136 atoms): 233 s on 16 vCPUs (AMD EPYC).", "r²SCAN+rVV10 potentials and edges of a bulk crystal in our DFT code, 2 runs (4 to 8 atoms): 6 to 9 s each on 16 vCPUs (Intel Xeon).", "HSE06 band edges of a bulk crystal in our DFT code (4 atoms): 40 s on 16 vCPUs (AMD EPYC).", "HSE06 band edges of a bulk crystal in our DFT code (8 atoms): 12 s on 16 vCPUs (AMD EPYC).", "r²SCAN+rVV10 relaxation of a slab in our DFT code, 3 runs (64 to 136 atoms): 66 to 1,216 s each on 16 vCPUs (AMD EPYC).", "r²SCAN+rVV10 single point of a slab in our DFT code, 3 runs (64 to 136 atoms): 25 to 213 s each on 16 vCPUs (AMD EPYC)."]}